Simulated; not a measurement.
{"formula": "La3AcRu", "space_group": "C2/m", "property": "plasma frequency and Fermi velocity", "method": {"name": "r²SCAN", "program": "The DFT code and BoltzTraP2 26.3.1", "known_error": "In our tests on 28 metals, its plasma frequencies missed the measured ones by 13% in the median and were mostly too high, most of all in the magnets Fe and FeSn, at 1.7 and 2.6 times the measured."}, "notes": ["BoltzTraP2 interpolated the bands from 3457 irreducible k-points. The sums over the Fermi surface are at 300 K, without spin–orbit coupling. The plasma frequency is Drude's, unscreened. All electrons are taken to have one mean free path λ, which isn't calculated. Correlations that make electrons heavier are left out."], "values": {"plasma_frequency_eV": 2.25, "rms_fermi_velocity_1e5_m_per_s": 2.49, "resistivity_times_mean_free_path_1e-16_ohm_m2": 27.1, "lowest_plasma_frequency_eV": 2.13, "highest_plasma_frequency_eV": 2.33, "resistivity_times_mean_free_path_along_best_axis_1e-16_ohm_m2": 26.3, "resistivity_times_mean_free_path_along_worst_axis_1e-16_ohm_m2": 27.6}, "structure": {"cell": {"a": 12.664, "b": 8.852, "c": 8.86, "beta": 133.64}, "sites": [["La", "4i", 0.0355, 0, 0.3264], ["La", "8j", 0.2496, 0.2114, 0.2069], ["Ac", "4i", 0.4533, 0, 0.739], ["Ru", "4i", 0.2386, 0, 0.8624]], "relaxed_in": "r²SCAN", "starting_structure": "a guess, made by putting other elements into another crystal's structure, and relaxing or resizing it with learned potentials"}, "ground_state": {"method": "r²SCAN", "program": "dft", "energy_above_hull_meV_per_atom": 0, "magnetic_order": "none"}, "notes_on_the_results": {"notes": ["The plasma frequency is 2.33 eV at 5° from the normal to the bc plane, 2.30 along b and 2.13 at 5° from c, with a root mean square of 2.25. On their own k-mesh, these sums have 1.12 states per eV and atom at the Fermi level.", "The resistivity times λ is 26.3 × 10⁻¹⁶ Ω m² at 9° from the normal to the bc plane, 27.4 along b and 27.6 at 9° from c, with a harmonic mean of 27.1."]}, "run_times": {"this_property": ["r²SCAN single point with band energies, 11 runs (10 atoms, 5×5×5 k-mesh): from 20 s (bands at 68 k-points) to 3.9 min (bands at 1,152 k-points) on 16 vCPUs, summing to 18 min.", "BoltzTraP2, band interpolation and Boltzmann transport, 4 runs (10 atoms): from 3 s (8 bands, 68 irreducible k-points) to 8 s (8 bands, 1,208 irreducible k-points) on 4 vCPUs (AMD EPYC), summing to 18 s.", "BoltzTraP2, band interpolation and Boltzmann transport (10 atoms, 9 bands, 3,457 irreducible k-points): 26 s on 32 vCPUs (AMD EPYC).", "Together these used 5.0 vCPU-hours."]}}